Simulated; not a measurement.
{"series": "added HF, on bare rutile TiO₂(110)", "what_changes": "the coverage", "about": "These values are gathered from the members' own records, and the series may have further members that aren't given here. A pair of members is compared in the methods that have both. The methods disagree on it if two put it in opposite orders, each by more than any stated margin, and it's otherwise too close to tell if one is within that margin. Signs are counted likewise. A percentage is null where the mean size is within the margin. Agreement between methods doesn't show that they're right.", "quantities": [{"quantity": "the mean energy of HF(g) → HF(surface, split or whole), in eV", "methods_and_checks": ["r²SCAN+rVV10, on the lowest structures that a search on learned potentials and DFT's relaxations found. A mean or a change counts from the starting surface. RPBE, rev-vdW-DF2 and HSE06 are single points on the r²SCAN+rVV10 structures and lattice, and of those only rev-vdW-DF2 has dispersion. The cell keeps the untreated lattice, so a modified layer can be strained. Energies have no zero-point, thermal or spin–orbit terms, and none is a barrier. These values haven't been checked against measurements."], "members": [{"member": "0.9 per nm², or 1/6 for each (1×1) cell of the unreconstructed face", "note": "The added atoms lie on the surface, and break none of its back bonds. Still whole: 0 of the 1 HF.", "r²SCAN+rVV10": -1.72, "RPBE": -1.02, "rev-vdW-DF2": -1.49, "HSE06": -1.46}, {"member": "1.7 per nm², or 1/3 for each (1×1) cell of the unreconstructed face", "note": "Back bonds broken in the cell: 2. Added atoms that lie beneath a neighbour, other than H on N, O or a halogen: 0. Still whole: 0 of the 2 HF. New bonds among the surface's own atoms: 1 Ti–O. Formed, and still on the surface: 1 H₂O (1 bonded to an atom of the surface).", "r²SCAN+rVV10": -1.69, "RPBE": -0.99, "rev-vdW-DF2": -1.48, "HSE06": -1.4}, {"member": "2.6 per nm², or 1/2 for each (1×1) cell of the unreconstructed face", "note": "Back bonds broken in the cell: 2. Added atoms that lie beneath a neighbour, other than H on N, O or a halogen: 0. Still whole: 0 of the 3 HF. New bonds among the surface's own atoms: 1 Ti–O. Formed, and still on the surface: 1 H₂O (1 bonded to an atom of the surface).", "r²SCAN+rVV10": -1.65, "RPBE": -0.95, "rev-vdW-DF2": -1.43, "HSE06": -1.36}, {"member": "3.5 per nm², or 2/3 for each (1×1) cell of the unreconstructed face", "note": "Back bonds broken in the cell: 4. Added atoms that lie beneath a neighbour, other than H on N, O or a halogen: 0. Still whole: 0 of the 4 HF. New bonds among the surface's own atoms: 2 Ti–O. Formed, and still on the surface: 2 H₂O (2 bonded to an atom of the surface).", "r²SCAN+rVV10": -1.63, "RPBE": -0.92, "rev-vdW-DF2": -1.41, "HSE06": -1.33}, {"member": "5.2 per nm², or 1 for each (1×1) cell of the unreconstructed face", "note": "Back bonds broken in the cell: 6. Added atoms that lie beneath a neighbour, other than H on N, O or a halogen: 0. Still whole: 0 of the 6 HF. New bonds among the surface's own atoms: 3 Ti–O. Formed, and still on the surface: 3 H₂O (3 bonded to an atom of the surface).", "r²SCAN+rVV10": -1.54, "RPBE": -0.84, "rev-vdW-DF2": -1.32, "HSE06": -1.23}, {"member": "7.8 per nm², or 3/2 for each (1×1) cell of the unreconstructed face", "note": "Back bonds broken in the cell: 6. Added atoms that lie beneath a neighbour, other than H on N, O or a halogen: 0. Still whole: 0 of the 9 HF. Formed, and still on the surface: 3 H₃O⁺.", "r²SCAN+rVV10": -1.28, "RPBE": -0.63, "rev-vdW-DF2": -1.1, "HSE06": -0.99}], "agreement": {"margin": 0.03, "all methods": {"on_each_member's_sign": {"agree": 6, "disagree": 0}, "on_each_pair's_order": {"agree": 13, "disagree": 0, "too_close_to_tell": 2}}, "RPBE against r²SCAN+rVV10": {"on_each_member's_sign": {"agree": 6, "disagree": 0}, "on_each_pair's_order": {"agree": 13, "disagree": 0, "too_close_to_tell": 2}, "mean_difference": 0.693, "mean_absolute_difference_as_percent_of_the_mean_size": 43.7, "mean_absolute_difference_in_changes_between_members_as_percent_of_their_mean_size": 11.2}, "rev-vdW-DF2 against r²SCAN+rVV10": {"on_each_member's_sign": {"agree": 6, "disagree": 0}, "on_each_pair's_order": {"agree": 13, "disagree": 0, "too_close_to_tell": 2}, "mean_difference": 0.213, "mean_absolute_difference_as_percent_of_the_mean_size": 13.5, "mean_absolute_difference_in_changes_between_members_as_percent_of_their_mean_size": 10.5}, "HSE06 against r²SCAN+rVV10": {"on_each_member's_sign": {"agree": 6, "disagree": 0}, "on_each_pair's_order": {"agree": 13, "disagree": 0, "too_close_to_tell": 2}, "mean_difference": 0.29, "mean_absolute_difference_as_percent_of_the_mean_size": 18.3, "mean_absolute_difference_in_changes_between_members_as_percent_of_their_mean_size": 10.5}}}, {"quantity": "the rise of the vacuum level over the slab's inside, in eV", "methods_and_checks": [{"for": ["0.9 per nm², or 1/6 for each (1×1) cell of the unreconstructed face"], "about": "r²SCAN+rVV10, on the lowest structures that a search on learned potentials and DFT's relaxations found. A mean or a change counts from the starting surface. RPBE, rev-vdW-DF2 and HSE06 are single points on the r²SCAN+rVV10 structures and lattice, and of those only rev-vdW-DF2 has dispersion. The cell keeps the untreated lattice, so a modified layer can be strained. Energies have no zero-point, thermal or spin–orbit terms, and none is a barrier. These values haven't been checked against measurements."}, {"for": ["1.7 per nm², or 1/3 for each (1×1) cell of the unreconstructed face", "2.6 per nm², or 1/2 for each (1×1) cell of the unreconstructed face", "3.5 per nm², or 2/3 for each (1×1) cell of the unreconstructed face", "5.2 per nm², or 1 for each (1×1) cell of the unreconstructed face", "7.8 per nm², or 3/2 for each (1×1) cell of the unreconstructed face"], "about": "r²SCAN+rVV10, on the lowest structures that a search on learned potentials and DFT's relaxations found. A mean or a change counts from the starting surface. RPBE, rev-vdW-DF2 and HSE06 are single points on the r²SCAN+rVV10 structures and lattice, and of those only rev-vdW-DF2 has dispersion. The cell keeps the untreated lattice, so a modified layer can be strained. Energies have no zero-point, thermal or spin–orbit terms, and none is a barrier. These values haven't been checked against measurements. A rebuilt layer's shift of levels depends on the structure that its search ended in, which all the methods share. In 76 such layers a second search moved it by a mean 22% (0.24 eV) in r²SCAN+rVV10, and by up to 2 eV, with a change of sign. It moved 78 plain overlayers' shifts by a mean 4%, and seven of those by 0.05 to 0.5 eV."}], "members": [{"member": "0.9 per nm², or 1/6 for each (1×1) cell of the unreconstructed face", "r²SCAN+rVV10": 0.0, "RPBE": 0.02, "rev-vdW-DF2": 0.0, "HSE06": 0.02}, {"member": "1.7 per nm², or 1/3 for each (1×1) cell of the unreconstructed face", "r²SCAN+rVV10": 0.02, "RPBE": 0.04, "rev-vdW-DF2": 0.02, "HSE06": 0.03}, {"member": "2.6 per nm², or 1/2 for each (1×1) cell of the unreconstructed face", "r²SCAN+rVV10": 0.08, "RPBE": 0.11, "rev-vdW-DF2": 0.07, "HSE06": 0.1}, {"member": "3.5 per nm², or 2/3 for each (1×1) cell of the unreconstructed face", "r²SCAN+rVV10": 0.04, "RPBE": 0.07, "rev-vdW-DF2": 0.03, "HSE06": 0.06}, {"member": "5.2 per nm², or 1 for each (1×1) cell of the unreconstructed face", "r²SCAN+rVV10": -0.07, "RPBE": -0.03, "rev-vdW-DF2": -0.09, "HSE06": -0.05}, {"member": "7.8 per nm², or 3/2 for each (1×1) cell of the unreconstructed face", "r²SCAN+rVV10": -0.02, "RPBE": -0.01, "rev-vdW-DF2": -0.04, "HSE06": 0.02}], "agreement": {"margin": 0.03, "all methods": {"on_each_member's_sign": {"agree": 1, "disagree": 0, "too_close_to_tell": 5}, "on_each_pair's_order": {"agree": 9, "disagree": 0, "too_close_to_tell": 6}}, "RPBE against r²SCAN+rVV10": {"on_each_member's_sign": {"agree": 2, "disagree": 0, "too_close_to_tell": 4}, "on_each_pair's_order": {"agree": 11, "disagree": 0, "too_close_to_tell": 4}, "mean_difference": 0.025, "mean_absolute_difference_as_percent_of_the_mean_size": 65.2, "mean_absolute_difference_in_changes_between_members_as_percent_of_their_mean_size": 20.0}, "rev-vdW-DF2 against r²SCAN+rVV10": {"on_each_member's_sign": {"agree": 2, "disagree": 0, "too_close_to_tell": 4}, "on_each_pair's_order": {"agree": 11, "disagree": 0, "too_close_to_tell": 4}, "mean_difference": -0.01, "mean_absolute_difference_as_percent_of_the_mean_size": 26.1, "mean_absolute_difference_in_changes_between_members_as_percent_of_their_mean_size": 16.8}, "HSE06 against r²SCAN+rVV10": {"on_each_member's_sign": {"agree": 3, "disagree": 0, "too_close_to_tell": 3}, "on_each_pair's_order": {"agree": 11, "disagree": 0, "too_close_to_tell": 4}, "mean_difference": 0.0217, "mean_absolute_difference_as_percent_of_the_mean_size": 56.5, "mean_absolute_difference_in_changes_between_members_as_percent_of_their_mean_size": 15.8}}}, {"quantity": "the energy to take off H₂O(g), in eV", "methods_and_checks": ["r²SCAN+rVV10. Each value is one local removal from the lowest structure that a search found, with ligands from within 5 Å. What stays behind was only relaxed, so a value is an upper bound, and can jump by several eV between members with the atom that was within reach and how well its hole heals. All the methods share those structures, so their agreement doesn't make such a jump a trend in etching. None has been checked against a measurement. RPBE, rev-vdW-DF2 and HSE06 are single points on the r²SCAN+rVV10 structures and lattice, and of those only rev-vdW-DF2 has dispersion. The cell keeps the untreated lattice, so a modified layer can be strained. Energies have no zero-point, thermal or spin–orbit terms, and none is a barrier."], "members": [{"member": "1.7 per nm², or 1/3 for each (1×1) cell of the unreconstructed face", "note": "Bonds cut: 1 Ti–O. It had 2 of its 2 ligands already.", "r²SCAN+rVV10": 1.33, "RPBE": 0.47, "rev-vdW-DF2": 1.14, "HSE06": 0.98}, {"member": "2.6 per nm², or 1/2 for each (1×1) cell of the unreconstructed face", "note": "Bonds cut: 1 Ti–O. It had 2 of its 2 ligands already.", "r²SCAN+rVV10": 1.27, "RPBE": 0.42, "rev-vdW-DF2": 1.08, "HSE06": 0.92}, {"member": "3.5 per nm², or 2/3 for each (1×1) cell of the unreconstructed face", "note": "Bonds cut: 1 Ti–O. It had 2 of its 2 ligands already.", "r²SCAN+rVV10": 1.26, "RPBE": 0.42, "rev-vdW-DF2": 1.07, "HSE06": 0.91}, {"member": "5.2 per nm², or 1 for each (1×1) cell of the unreconstructed face", "note": "Bonds cut: 1 Ti–O. It had 2 of its 2 ligands already.", "r²SCAN+rVV10": 1.22, "RPBE": 0.39, "rev-vdW-DF2": 1.03, "HSE06": 0.88}, {"member": "7.8 per nm², or 3/2 for each (1×1) cell of the unreconstructed face", "note": "Bonds cut: 1 O–H. It had 2 of its 2 ligands already.", "r²SCAN+rVV10": 0.85, "RPBE": 0.26, "rev-vdW-DF2": 0.77, "HSE06": 0.58}], "agreement": {"margin": 0.03, "all methods": {"on_each_member's_sign": {"agree": 5, "disagree": 0}, "on_each_pair's_order": {"agree": 7, "disagree": 0, "too_close_to_tell": 3}}, "RPBE against r²SCAN+rVV10": {"on_each_member's_sign": {"agree": 5, "disagree": 0}, "on_each_pair's_order": {"agree": 7, "disagree": 0, "too_close_to_tell": 3}, "mean_difference": -0.794, "mean_absolute_difference_as_percent_of_the_mean_size": 66.9, "mean_absolute_difference_in_changes_between_members_as_percent_of_their_mean_size": 55.4}, "rev-vdW-DF2 against r²SCAN+rVV10": {"on_each_member's_sign": {"agree": 5, "disagree": 0}, "on_each_pair's_order": {"agree": 9, "disagree": 0, "too_close_to_tell": 1}, "mean_difference": -0.168, "mean_absolute_difference_as_percent_of_the_mean_size": 14.2, "mean_absolute_difference_in_changes_between_members_as_percent_of_their_mean_size": 21.8}, "HSE06 against r²SCAN+rVV10": {"on_each_member's_sign": {"agree": 5, "disagree": 0}, "on_each_pair's_order": {"agree": 8, "disagree": 0, "too_close_to_tell": 2}, "mean_difference": -0.332, "mean_absolute_difference_as_percent_of_the_mean_size": 28.0, "mean_absolute_difference_in_changes_between_members_as_percent_of_their_mean_size": 16.8}}}, {"quantity": "the energy to take off TiF₄(g), in eV", "methods_and_checks": ["r²SCAN+rVV10. Each value is one local removal from the lowest structure that a search found, with ligands from within 5 Å. What stays behind was only relaxed, so a value is an upper bound, and can jump by several eV between members with the atom that was within reach and how well its hole heals. All the methods share those structures, so their agreement doesn't make such a jump a trend in etching. None has been checked against a measurement. RPBE, rev-vdW-DF2 and HSE06 are single points on the r²SCAN+rVV10 structures and lattice, and of those only rev-vdW-DF2 has dispersion. The cell keeps the untreated lattice, so a modified layer can be strained. Energies have no zero-point, thermal or spin–orbit terms, and none is a barrier."], "members": [{"member": "3.5 per nm², or 2/3 for each (1×1) cell of the unreconstructed face", "note": "Bonds cut: 6 Ti–O and 6 Ti–F. It had none of its 4 ligands, and took 4 from other atoms.", "r²SCAN+rVV10": 5.23, "RPBE": 1.8, "rev-vdW-DF2": 4.22, "HSE06": 3.95}, {"member": "5.2 per nm², or 1 for each (1×1) cell of the unreconstructed face", "note": "Bonds cut: 5 Ti–O and 4 Ti–F. It had 1 of its 4 ligands, and took 3 from other atoms.", "r²SCAN+rVV10": 5.7, "RPBE": 2.19, "rev-vdW-DF2": 4.65, "HSE06": 4.44}, {"member": "7.8 per nm², or 3/2 for each (1×1) cell of the unreconstructed face", "note": "Bonds cut: 6 Ti–O and 4 Ti–F. It had none of its 4 ligands, and took 4 from other atoms.", "r²SCAN+rVV10": 2.2, "RPBE": -0.5, "rev-vdW-DF2": 1.62, "HSE06": 1.16}], "agreement": {"margin": 0.03, "all methods": {"on_each_member's_sign": {"agree": 2, "disagree": 1}, "on_each_pair's_order": {"agree": 3, "disagree": 0}}, "RPBE against r²SCAN+rVV10": {"on_each_member's_sign": {"agree": 2, "disagree": 1}, "on_each_pair's_order": {"agree": 3, "disagree": 0}, "mean_difference": -3.21, "mean_absolute_difference_as_percent_of_the_mean_size": 73.4, "mean_absolute_difference_in_changes_between_members_as_percent_of_their_mean_size": 23.1}, "rev-vdW-DF2 against r²SCAN+rVV10": {"on_each_member's_sign": {"agree": 3, "disagree": 0}, "on_each_pair's_order": {"agree": 3, "disagree": 0}, "mean_difference": -0.88, "mean_absolute_difference_as_percent_of_the_mean_size": 20.1, "mean_absolute_difference_in_changes_between_members_as_percent_of_their_mean_size": 13.4}, "HSE06 against r²SCAN+rVV10": {"on_each_member's_sign": {"agree": 3, "disagree": 0}, "on_each_pair's_order": {"agree": 3, "disagree": 0}, "mean_difference": -1.19, "mean_absolute_difference_as_percent_of_the_mean_size": 27.3, "mean_absolute_difference_in_changes_between_members_as_percent_of_their_mean_size": 6.9}}}]}